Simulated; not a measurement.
{"series": "Wet etching by F⁻, with 1 further water molecule: Si–NHSiH₃, with NH₂ or F on the centre", "what_changes": "the number of F groups on the centre", "about": "These values are gathered from the members' own records, and the series may have further members that aren't given here. A pair of members is compared in the methods that have both. The methods disagree on it if two put it in opposite orders, each by more than any stated margin, and it's otherwise too close to tell if one is within that margin. Signs are counted likewise. A percentage is null where the mean size is within the margin. Agreement between methods doesn't show that they're right.", "quantities": [{"quantity": "the free-energy barrier at 25 °C, in kJ/mol, as the largest rise from the separate reactants, their complex or an intermediate", "methods_and_checks": ["Each cluster is a free molecule, whose name gives the bond that breaks after a dash, or as atoms 1 and 2 of its SMILES, and one step's rate isn't a film's etch rate. The functionals' values are def2-TZVPD single points by PySCF 2.15.1, in SMD water unless another continuum is named, on B3LYP-D4's structures, which a learned potential proposed, and with B3LYP-D4's vibrations. Any CCSD(T) is Psi4 1.11's DLPNO, with MP2's correction to the basis limit and ωB97M-V's solvation. The separate reactants are the cluster alone, and the etchant with its waters, each at 1 mol/L but for water, which is pure. Every method's barrier is along the path whose top is the lowest found by ωB97M-V, though it may start from a minimum beside that path, and every method's highest free energy is on that same path, which needn't be the lowest by the other methods. These calculations missed their check against measurements. ωB97M-V's barriers are 13 kJ/mol (17%) off on average for molecules in water, and order 49 of 53 clearly different pairs rightly, but its differences are about as far off as the measured ones are large. Against films' etch rates it's 27 kJ/mol (30%) off for Si, Ge and their compounds, and 44 (54%) too low for metals' oxides. It orders only 24 of 35 clear pairs of films rightly, and wrongly makes nitride faster than silica in dilute HF, and Ge slower than Si in H₂O₂.", "The continuum alone hydrates a small ion too weakly, so with few waters the separate reactants lie too high, by tens of kJ/mol where there are none, and the levels above them are too low. The barrier can still be much higher, with so little water to carry a proton or hydrate the group that leaves."], "members": [{"member": "Si(NH₂)₂F–NHSiH₃", "note": "Associative.", "ωB97M-V": 85.9, "PBE0-D3(BJ)": 86.3, "r²SCAN-D4": 84.6, "LC-ωPBE-D3(BJ)": 91.9, "CCSD(T)": 87.9, "ωB97M-V in C-PCM": 98.8}, {"member": "SiF₃–NHSiH₃", "note": "Associative. Its record lists a doubt.", "ωB97M-V": 70.5, "PBE0-D3(BJ)": 66.6, "r²SCAN-D4": 59.6, "LC-ωPBE-D3(BJ)": 67.2, "CCSD(T)": 79.1, "ωB97M-V in C-PCM": 67.8}], "agreement": {"margin": 4.0, "all methods": {"on_each_member's_sign": {"agree": 2, "disagree": 0}, "on_each_pair's_order": {"agree": 1, "disagree": 0}}, "PBE0-D3(BJ) against ωB97M-V": {"on_each_member's_sign": {"agree": 2, "disagree": 0}, "on_each_pair's_order": {"agree": 1, "disagree": 0}, "mean_difference": -1.75, "mean_absolute_difference_as_percent_of_the_mean_size": 2.7, "mean_absolute_difference_in_changes_between_members_as_percent_of_their_mean_size": 27.9}, "r²SCAN-D4 against ωB97M-V": {"on_each_member's_sign": {"agree": 2, "disagree": 0}, "on_each_pair's_order": {"agree": 1, "disagree": 0}, "mean_difference": -6.1, "mean_absolute_difference_as_percent_of_the_mean_size": 7.8, "mean_absolute_difference_in_changes_between_members_as_percent_of_their_mean_size": 62.3}, "LC-ωPBE-D3(BJ) against ωB97M-V": {"on_each_member's_sign": {"agree": 2, "disagree": 0}, "on_each_pair's_order": {"agree": 1, "disagree": 0}, "mean_difference": 1.35, "mean_absolute_difference_as_percent_of_the_mean_size": 5.9, "mean_absolute_difference_in_changes_between_members_as_percent_of_their_mean_size": 60.4}, "CCSD(T) against ωB97M-V": {"on_each_member's_sign": {"agree": 2, "disagree": 0}, "on_each_pair's_order": {"agree": 1, "disagree": 0}, "mean_difference": 5.3, "mean_absolute_difference_as_percent_of_the_mean_size": 6.8, "mean_absolute_difference_in_changes_between_members_as_percent_of_their_mean_size": 42.9}, "ωB97M-V in C-PCM against ωB97M-V": {"on_each_member's_sign": {"agree": 2, "disagree": 0}, "on_each_pair's_order": {"agree": 1, "disagree": 0}, "mean_difference": 5.1, "mean_absolute_difference_as_percent_of_the_mean_size": 10.0, "mean_absolute_difference_in_changes_between_members_as_percent_of_their_mean_size": 101.3}}}, {"quantity": "the path's highest free energy above the separate reactants at 25 °C, in kJ/mol", "methods_and_checks": ["Each cluster is a free molecule, whose name gives the bond that breaks after a dash, or as atoms 1 and 2 of its SMILES, and one step's rate isn't a film's etch rate. The functionals' values are def2-TZVPD single points by PySCF 2.15.1, in SMD water unless another continuum is named, on B3LYP-D4's structures, which a learned potential proposed, and with B3LYP-D4's vibrations. Any CCSD(T) is Psi4 1.11's DLPNO, with MP2's correction to the basis limit and ωB97M-V's solvation. The separate reactants are the cluster alone, and the etchant with its waters, each at 1 mol/L but for water, which is pure. Every method's barrier is along the path whose top is the lowest found by ωB97M-V, though it may start from a minimum beside that path, and every method's highest free energy is on that same path, which needn't be the lowest by the other methods. These calculations missed their check against measurements. ωB97M-V's barriers are 13 kJ/mol (17%) off on average for molecules in water, and order 49 of 53 clearly different pairs rightly, but its differences are about as far off as the measured ones are large. Against films' etch rates it's 27 kJ/mol (30%) off for Si, Ge and their compounds, and 44 (54%) too low for metals' oxides. It orders only 24 of 35 clear pairs of films rightly, and wrongly makes nitride faster than silica in dilute HF, and Ge slower than Si in H₂O₂.", "The continuum alone hydrates a small ion too weakly, so with few waters the separate reactants lie too high, by tens of kJ/mol where there are none, and the levels above them are too low. The barrier can still be much higher, with so little water to carry a proton or hydrate the group that leaves."], "members": [{"member": "Si(NH₂)₂F–NHSiH₃", "ωB97M-V": 59.8, "PBE0-D3(BJ)": 66.0, "r²SCAN-D4": 54.4, "LC-ωPBE-D3(BJ)": 74.1, "CCSD(T)": 60.0, "ωB97M-V in C-PCM": 71.3}, {"member": "SiF₃–NHSiH₃", "ωB97M-V": 6.9, "PBE0-D3(BJ)": 9.2, "r²SCAN-D4": 2.4, "LC-ωPBE-D3(BJ)": 12.2, "CCSD(T)": 7.9, "ωB97M-V in C-PCM": 7.7}], "agreement": {"margin": 4.0, "all methods": {"on_each_member's_sign": {"agree": 1, "disagree": 0, "too_close_to_tell": 1}, "on_each_pair's_order": {"agree": 1, "disagree": 0}}, "PBE0-D3(BJ) against ωB97M-V": {"on_each_member's_sign": {"agree": 2, "disagree": 0}, "on_each_pair's_order": {"agree": 1, "disagree": 0}, "mean_difference": 4.25, "mean_absolute_difference_as_percent_of_the_mean_size": 12.7, "mean_absolute_difference_in_changes_between_members_as_percent_of_their_mean_size": 7.4}, "r²SCAN-D4 against ωB97M-V": {"on_each_member's_sign": {"agree": 1, "disagree": 0, "too_close_to_tell": 1}, "on_each_pair's_order": {"agree": 1, "disagree": 0}, "mean_difference": -4.95, "mean_absolute_difference_as_percent_of_the_mean_size": 14.8, "mean_absolute_difference_in_changes_between_members_as_percent_of_their_mean_size": 1.7}, "LC-ωPBE-D3(BJ) against ωB97M-V": {"on_each_member's_sign": {"agree": 2, "disagree": 0}, "on_each_pair's_order": {"agree": 1, "disagree": 0}, "mean_difference": 9.8, "mean_absolute_difference_as_percent_of_the_mean_size": 29.4, "mean_absolute_difference_in_changes_between_members_as_percent_of_their_mean_size": 17.0}, "CCSD(T) against ωB97M-V": {"on_each_member's_sign": {"agree": 2, "disagree": 0}, "on_each_pair's_order": {"agree": 1, "disagree": 0}, "mean_difference": 0.6, "mean_absolute_difference_as_percent_of_the_mean_size": 1.8, "mean_absolute_difference_in_changes_between_members_as_percent_of_their_mean_size": 1.5}, "ωB97M-V in C-PCM against ωB97M-V": {"on_each_member's_sign": {"agree": 2, "disagree": 0}, "on_each_pair's_order": {"agree": 1, "disagree": 0}, "mean_difference": 6.15, "mean_absolute_difference_as_percent_of_the_mean_size": 18.4, "mean_absolute_difference_in_changes_between_members_as_percent_of_their_mean_size": 20.2}}}]}